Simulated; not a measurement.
{"formula": "Y5Ga2B8", "space_group": "P4/mbm", "property": "plasma frequency and Fermi velocity", "method": {"name": "r²SCAN", "program": "The DFT code and BoltzTraP2 26.3.1", "known_error": "In our tests on 28 metals, its plasma frequencies missed the measured ones by 13% in the median and were mostly too high, most of all in the magnets Fe and FeSn, at 1.7 and 2.6 times the measured."}, "notes": ["BoltzTraP2 interpolated the bands from 2190 irreducible k-points. The sums over the Fermi surface are at 300 K, without spin–orbit coupling. The plasma frequency is Drude's, unscreened. All electrons are taken to have one mean free path λ, which isn't calculated. Correlations that make electrons heavier are left out."], "values": {"plasma_frequency_eV": 2.55, "rms_fermi_velocity_1e5_m_per_s": 2.98, "resistivity_times_mean_free_path_1e-16_ohm_m2": 25.0, "lowest_plasma_frequency_eV": 2.27, "highest_plasma_frequency_eV": 2.69, "resistivity_times_mean_free_path_along_best_axis_1e-16_ohm_m2": 21.9, "resistivity_times_mean_free_path_along_worst_axis_1e-16_ohm_m2": 34.7}, "structure": {"cell": {"a": 7.255, "c": 8.242}, "sites": [["Y", "2a", 0, 0, 0], ["Y", "8k", 0.182, 0.682, 0.281], ["Ga", "4g", 0.3836, 0.8836, 0], ["B", "4e", 0, 0, 0.3404], ["B", "4h", 0.4086, 0.9086, 0.5], ["B", "8j", 0.0401, 0.1713, 0.5]], "relaxed_in": "r²SCAN", "starting_structure": "a guess, made by putting other elements into another crystal's structure, and relaxing or resizing it with learned potentials"}, "ground_state": {"method": "r²SCAN", "program": "dft", "energy_above_hull_meV_per_atom": 8, "magnetic_order": "none"}, "notes_on_the_results": {"notes": ["The plasma frequency is 2.69 eV in the ab plane and 2.27 along c, with a root mean square of 2.55. On their own k-mesh, these sums have 0.41 states per eV and atom at the Fermi level.", "The resistivity times λ is 21.9 × 10⁻¹⁶ Ω m² in the ab plane and 34.7 along c, with a harmonic mean of 25.0."]}, "run_times": {"this_property": ["r²SCAN single point with band energies, 12 runs (30 atoms, 96 k-points): from 14 s (bands at 30 k-points) to 1.8 min (bands at 1,095 k-points) on 16 vCPUs, summing to 9.8 min.", "BoltzTraP2, band interpolation and Boltzmann transport, 6 runs (30 atoms, 7 bands): from 3 s (30 irreducible k-points) to 46 s (2,190 irreducible k-points) on 4 vCPUs (AMD EPYC), summing to 67 s.", "Together these used 2.7 vCPU-hours."]}}